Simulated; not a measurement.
{"series": "Single impacts of Xe at 25 eV on bare Si(100), with buckled dimers (p(2×2)), after adding 10.2 Cl per nm², along the normal", "what_changes": "the aim", "about": "These values are gathered from the members' own records, and the series may have further members that aren't given here. A pair of members is compared in the methods that have both. The methods disagree on it if two put it in opposite orders, each by more than any stated margin, and it's otherwise too close to tell if one is within that margin. Signs are counted likewise. A percentage is null where the mean size is within the margin. Agreement between methods doesn't show that they're right.", "quantities": [{"quantity": "the share of its energy that the projectile takes away, in %", "methods_and_checks": ["Each value is from one trajectory of a neutral atom into a slab at rest, by Born–Oppenheimer dynamics in VASP in the functional that is named. It hasn't been checked against measurements. The periodic cells are small, which can change what leaves and the damage. Such cells were tested against much larger ones with Ar, on a learned potential. Where either cell lost an atom off its top, both lost as many in about 70%. The counts of broken bonds differed by 28% of their mean. Bonds are judged by distance."], "members": [{"member": "a point 0.1 Å from the highest Si atom", "note": "In r²SCAN: The Xe is reflected, and keeps 1.44 eV (5.7% of its energy). Nothing else leaves within 589 fs. Once relaxed, atoms of the slab that have moved by over 1 Å: 1 Si and 5 Cl (the deepest began 2.4 Å beneath the host's top). The furthest move is 3.00 Å. Bonds between its remaining atoms that are broken: 2 Si–Cl and 1 Si–Si. New ones: 3 Si–Cl and 1 Si–Si (2.01 to 2.42 Å).", "r²SCAN": 5.7}, {"member": "point 1 of an evenly scattered sequence", "note": "In r²SCAN: The Xe is reflected, and keeps 3.78 eV (15.1% of its energy). Nothing else leaves within 661 fs. Once relaxed, atoms of the slab that have moved by over 1 Å: 1 Si and 6 Cl (the deepest began 3.0 Å beneath the host's top), of which 2 took a like atom's place (1 with no change of bonds, as when a group turns). The furthest move is 3.09 Å. Bonds between its remaining atoms that are broken: 3 Si–Cl and 2 Si–Si. New ones: 3 Si–Cl and 2 Si–Si (2.06 to 2.36 Å). Its own record lists a doubt.", "r²SCAN": 15.1}]}, {"quantity": "the projectile's greatest depth beneath the host's highest atom, in Å", "methods_and_checks": ["Each value is from one trajectory of a neutral atom into a slab at rest, by Born–Oppenheimer dynamics in VASP in the functional that is named. It hasn't been checked against measurements."], "members": [{"member": "a point 0.1 Å from the highest Si atom", "r²SCAN": -0.62}, {"member": "point 1 of an evenly scattered sequence", "note": "Its own record lists a doubt.", "r²SCAN": 3.34}]}, {"quantity": "the greatest kinetic energy of any of the slab's atoms, in eV", "methods_and_checks": ["Each value is from one trajectory of a neutral atom into a slab at rest, by Born–Oppenheimer dynamics in VASP in the functional that is named. It hasn't been checked against measurements."], "members": [{"member": "a point 0.1 Å from the highest Si atom", "r²SCAN": 3.46}, {"member": "point 1 of an evenly scattered sequence", "note": "Its own record lists a doubt.", "r²SCAN": 4.5}]}, {"quantity": "the potential energy at the step with the greatest force on the projectile, in eV", "methods_and_checks": ["Single points in VASP on structures from one r²SCAN trajectory for each member, counted from the slab at rest and the projectile far away. All the methods share those structures, and what an impact leaves is partly chance, so their agreement doesn't make a jump between members a trend. No such energy has been checked against a measurement."], "members": [{"member": "a point 0.1 Å from the highest Si atom", "r²SCAN": 9.96, "r²SCAN+rVV10": 9.75, "PBEsol": 8.95, "RPBE": 10.23}, {"member": "point 1 of an evenly scattered sequence", "note": "Its own record lists a doubt.", "r²SCAN": 4.46, "r²SCAN+rVV10": 4.24, "PBEsol": 3.94, "RPBE": 4.86}], "agreement": {"margin": 0.2, "all methods": {"on_each_member's_sign": {"agree": 2, "disagree": 0}, "on_each_pair's_order": {"agree": 1, "disagree": 0}}, "r²SCAN+rVV10 against r²SCAN": {"on_each_member's_sign": {"agree": 2, "disagree": 0}, "on_each_pair's_order": {"agree": 1, "disagree": 0}, "mean_difference": -0.215, "mean_absolute_difference_as_percent_of_the_mean_size": 3.0, "mean_absolute_difference_in_changes_between_members_as_percent_of_their_mean_size": 0.2}, "PBEsol against r²SCAN": {"on_each_member's_sign": {"agree": 2, "disagree": 0}, "on_each_pair's_order": {"agree": 1, "disagree": 0}, "mean_difference": -0.765, "mean_absolute_difference_as_percent_of_the_mean_size": 10.6, "mean_absolute_difference_in_changes_between_members_as_percent_of_their_mean_size": 8.9}, "RPBE against r²SCAN": {"on_each_member's_sign": {"agree": 2, "disagree": 0}, "on_each_pair's_order": {"agree": 1, "disagree": 0}, "mean_difference": 0.335, "mean_absolute_difference_as_percent_of_the_mean_size": 4.6, "mean_absolute_difference_in_changes_between_members_as_percent_of_their_mean_size": 2.4}}}, {"quantity": "the lasting energy of the relaxed slab and of all that left it, in eV", "methods_and_checks": ["Single points in VASP on structures from one r²SCAN trajectory for each member, counted from the slab at rest and the projectile far away. All the methods share those structures, and what an impact leaves is partly chance, so their agreement doesn't make a jump between members a trend. No such energy has been checked against a measurement. The periodic cells are small, which can change what leaves and the damage. Such cells were tested against much larger ones with Ar, on a learned potential. Where either cell lost an atom off its top, both lost as many in about 70%. The counts of broken bonds differed by 28% of their mean. Bonds are judged by distance."], "members": [{"member": "a point 0.1 Å from the highest Si atom", "note": "One k-point couples the damage to its periodic images, so each method's value includes +0.03 eV, by which a shifted 2×2 mesh changes r²SCAN's on the same structures.", "r²SCAN": 3.02, "r²SCAN+rVV10": 2.77, "PBEsol": 2.31, "RPBE": 3.65}, {"member": "point 1 of an evenly scattered sequence", "note": "One k-point couples the damage to its periodic images, so each method's value includes +0.12 eV, by which a shifted 2×2 mesh changes r²SCAN's on the same structures. Its own record lists a doubt.", "r²SCAN": 3.05, "r²SCAN+rVV10": 3.01, "PBEsol": 2.85, "RPBE": 3.16}], "agreement": {"margin": 0.3, "all methods": {"on_each_member's_sign": {"agree": 2, "disagree": 0}, "on_each_pair's_order": {"agree": 0, "disagree": 1}}, "r²SCAN+rVV10 against r²SCAN": {"on_each_member's_sign": {"agree": 2, "disagree": 0}, "on_each_pair's_order": {"agree": 0, "disagree": 0, "too_close_to_tell": 1}, "mean_difference": -0.145, "mean_absolute_difference_as_percent_of_the_mean_size": 4.8, "mean_absolute_difference_in_changes_between_members_as_percent_of_their_mean_size": null}, "PBEsol against r²SCAN": {"on_each_member's_sign": {"agree": 2, "disagree": 0}, "on_each_pair's_order": {"agree": 0, "disagree": 0, "too_close_to_tell": 1}, "mean_difference": -0.455, "mean_absolute_difference_as_percent_of_the_mean_size": 15.0, "mean_absolute_difference_in_changes_between_members_as_percent_of_their_mean_size": null}, "RPBE against r²SCAN": {"on_each_member's_sign": {"agree": 2, "disagree": 0}, "on_each_pair's_order": {"agree": 0, "disagree": 0, "too_close_to_tell": 1}, "mean_difference": 0.37, "mean_absolute_difference_as_percent_of_the_mean_size": 12.2, "mean_absolute_difference_in_changes_between_members_as_percent_of_their_mean_size": null}}}]}